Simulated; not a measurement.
{"material": "Pm-3m RbMnF₃(100) on I4/mmm Sr₂ZnN₂(001)", "family": "junctions of semiconductors and insulators", "design": {"substrate": "Sr2ZnN2", "film": "RbMnF3", "fit": 1}, "method": "One abrupt interface between two stoichiometric slabs in vacuum, at 0 K, with the film strained to the substrate. Indices are on the axes of each space group's standard setting. Each crystal was relaxed beforehand in r²SCAN+rVV10 in VASP. The learned potential PET-MAD ranked its faces and endings, and with D3 chose the arrangement, and but for magnetic metals and some other magnets set the film's thinning and inner displacements and each slab's far face, which DFT holds as they are. r²SCAN+rVV10 in our DFT code (PAW, 480 eV, dipole correction) relaxed up to 6 Å on each side of the interface, and the same atoms of each slab alone, for up to three pairs of endings. The values are those of the pair with the highest work of separation less the cost of its two cuts, which is the potential's less what the bare slabs gain in DFT. Band edges are those of the unstrained bulk crystals in HSE06, plus any spin–orbit shift from r²SCAN in VASP, lined up by the atoms' potentials in each slab's middle, and followed to the interface along any field there.", "check_against_measurements": {"summary": "The valence offsets were compared with published measurements on 103 pairs, whatever face was measured, and the conduction offsets on 40, many of them derived from measured gaps. They were 0.91 and 0.93 eV off (root mean square). Half of the valence offsets were within 0.38 eV, but 19 missed by over 1 eV, and the worst by 3.9 eV. Sorted afterwards, those with a face that is said to be made neutral by a partly filled plane, or with a warning of a field, did no better than predicting no change, and those with a gap of over 6 eV were about 1.2 eV off. The work and the dipole are unchecked. About a fifth of the library was added after this comparison: most of its magnets, ordered alloys and semimetals, every crystal of over 24 atoms, and those with Pr, Nd or a noble gas.", "properties": {"valence offset": {"bar": "missed, with a mean error in a change of 0.92 eV, against a bar of 0.35 and 1.76 for predicting no change", "least_change_taken_as_resolved": "0.95 eV"}, "conduction offset": {"bar": "missed, with a mean error in a change of 0.70 eV, against a bar of 0.35 and 1.42 for predicting no change", "least_change_taken_as_resolved": "0.95 eV"}}}, "known_limit": "Our DFT code often warns that a k-mesh, which is shifted off Γ, lacks the crystal's symmetry. For 107 bulk crystals with that warning, the HSE06 gaps were within 0.1 eV of VASP's. Its effect on the slabs is untested.", "warnings": ["HSE06 can miss a magnet's gap by over 1 eV. It makes those of iron(III)'s and chromium(III)'s oxides too wide, and those of manganese(II)'s compounds too narrow.", "Nothing tests how far the two crystals would react in time, or whether this interface could be grown. Other faces, endings or oxygen contents can give very different values."], "caution": "Some of these results are doubtful; see the notes after them.", "substrate": {"formula": "Sr2ZnN2", "space_group": "I4/mmm", "lattice_lengths_A": [3.841, 3.841, 12.784], "face": "(001)", "cells_in_the_ending": 1, "outer_planes_before_relaxing": "SrN, Zn at 2.0 Å", "on_the_relaxed_bare_face": "each element's outermost atom lies at a depth of 0.0 Å for Sr, 0.2 Å for N and 2.1 Å for Zn", "hse06_gap_eV": 1.62, "r2scan_rvv10_gap_without_spin_orbit_coupling_eV": 1.08, "spin_orbit_coupling_included": true, "bare_ionisation_energy_eV": 2.22, "bare_electron_affinity_eV": 0.6}, "film": {"formula": "RbMnF3", "space_group": "Pm-3m", "lattice_lengths_A": [4.2, 4.2, 4.2], "face": "(100)", "cells_in_the_ending": 1, "outer_planes_before_relaxing": "Mn₂F₄, Rb₂F₂ at 2.1 Å", "on_the_relaxed_bare_face": "each element's outermost atom lies at a depth of 0.0 Å for F, 0.0 Å for Mn and 2.0 Å for Rb", "space_group_note": "The group is that without the spins. The cell was relaxed in a magnetic order of lower symmetry.", "note": "The lattice lengths are the unstrained crystal's, and the bare levels the strained film's.", "hse06_gap_eV": 5.49, "r2scan_rvv10_gap_without_spin_orbit_coupling_eV": 3.63, "spin_orbit_coupling_included": false, "bare_ionisation_energy_eV": 6.27, "bare_electron_affinity_eV": 0.79}, "fit": "2 cells of RbMnF₃(100) on 5 of Sr₂ZnN₂(001), with [010] along [2-10], in 73.8 Å² and 200 atoms; the film is strained by +2.2% and +2.2% in the plane and −1.7% along its normal", "values": {"valence_offset_eV": -2.44, "conduction_offset_eV": 1.43, "work_of_separation_J_per_m2": 1.28, "shortest_distance_across_A": 1.94, "interface_dipole_eV": 1.62, "alignment": "straddling (type I), with the lower conduction edge in Sr₂ZnN₂ and the higher valence edge in Sr₂ZnN₂"}, "standard_errors": {}, "definitions": {"valence_offset_eV": "The film's valence edge less the substrate's.", "conduction_offset_eV": "The film's conduction edge less the substrate's.", "work_of_separation_J_per_m2": "The energy to part the interface into two relaxed slabs, with the film still strained.", "shortest_distance_across_A": "The shortest distance between an atom of the substrate and one of the film.", "interface_dipole_eV": "How far joining raises the film's levels against the substrate's, from where a common vacuum level puts them."}, "search": ["the learned potential PET-MAD, with D3's dispersion, relaxed 32 placings of 2 pairs of endings, and has a work of separation of 1.78 J/m² for this one", "Sr₂ZnN₂ ends, before relaxing and in one cell of its face, in SrN, Zn at 2.0 Å", "RbMnF₃ ends, before relaxing and in one cell of its face, in Mn₂F₄, Rb₂F₂ at 2.1 Å", "the potential has no spin, and was given Zn in place of Mn"], "other_endings": ["in the same DFT with RbMnF₃ ending in Rb₂F₂, Mn₂F₄ at 2.1 Å, which ranks 1.12 J/m² behind: valence offset −3.37 eV, conduction offset +0.50 eV, dipole −0.73 eV and work of separation 0.40 J/m², with a bare ionisation energy of 4.86 eV for RbMnF₃ and F–Sr nearest across (its joined cell's furthest atom, of Sr, moved 0.47 Å; less sure, for a field in a slab)"], "bonding": "shortest distance across 1.94 Å (Mn–N, the film's atom first); contacts within 1.17 times their covalent radii and 0.7 Å of both atoms' shortest: Mn–N 5.4 per nm² at 1.94–2.11 Å, F–Sr 16.3 per nm² at 2.41–2.86 Å", "magnetism": ["bulk RbMnF₃ is antiferromagnetic, with 4.6 µB on Mn, which came lowest from 4 collinear starts in VASP's r²SCAN before it was relaxed, by 14 meV for each magnetic atom; longer and non-collinear orders weren't tried, and the real crystal's may differ", "in our DFT code's spheres, which differ from VASP's, its magnetic atoms nearest the interface have 3.8 to 4.0 µB on Mn, against 4.1 µB on Mn at the bare face; inside the slab they have 4.1 to 4.2 µB on Mn", "RbMnF₃'s cells are counted as magnetic ones, and its slab's moments needn't cancel", "RbMnF₃'s edges leave out spin–orbit coupling", "with spins started as in the bulk, the joined cell has 0.0 µB, and its parts 0.0"], "moments_of_the_structures_atoms_bohr_magnetons": [0.0, -0.0, -0.0, -0.0, -0.0, 0.0, -0.0, -0.0, 0.0, 0.0, -0.0, 0.0, 0.0, 0.0, -0.0, -0.0, -0.03, -0.01, -0.04, -0.0, 0.0, -0.0, -0.0, -0.0, 0.0, 0.0, -0.0, -0.0, 0.0, -0.0, -0.0, -0.0, -0.0, 0.0, -0.0, -0.0, -0.03, 0.01, 0.03, -0.0, 0.0, -0.0, 0.0, -0.0, 0.0, 0.0, 0.0, 0.0, -0.0, 0.0, 0.0, 0.0, 0.0, 0.0, 0.0, 0.0, 0.03, -0.0, -0.01, -0.0, 0.0, -0.0, 0.0, -0.0, 0.0, 0.0, -0.0, 0.0, 0.0, 0.0, 0.0, 0.0, 0.0, 0.0, 0.0, 0.0, 0.0, 0.01, 0.03, 0.0, 0.0, -0.0, -0.0, -0.0, 0.0, 0.0, 0.0, 0.0, -0.0, -0.0, 0.0, -0.0, -0.0, 0.0, 0.0, -0.0, 0.03, -0.01, -0.04, -0.0, -0.0, 0.05, -0.0, -0.05, 3.99, 0.0, 0.0, -3.99, -0.0, -0.0, -0.0, 0.01, -0.0, -0.01, 4.06, -0.0, 0.0, -4.06, 0.0, -0.0, 0.0, 0.0, 0.0, -0.0, 4.17, 0.0, -0.0, -4.17, 0.0, -0.0, -0.0, 0.02, -0.0, 0.01, 4.05, -0.0, 0.01, -4.05, -0.0, 0.01, 0.0, -0.05, -0.0, -0.06, 3.87, -0.07, 0.05, -3.83, -0.02, 0.0, -0.0, 0.05, -0.0, -0.05, 3.99, 0.0, 0.0, -3.99, -0.0, -0.0, -0.0, 0.01, -0.0, -0.01, 4.06, -0.0, 0.0, -4.06, 0.0, -0.0, 0.0, 0.0, 0.0, -0.0, 4.17, -0.0, -0.0, -4.17, -0.0, -0.0, -0.0, -0.0, -0.0, 0.01, 4.07, 0.01, -0.0, -4.15, 0.01, -0.01, 0.0, -0.03, 0.0, 0.05, 3.99, -0.03, -0.0, -3.79, 0.05, 0.08], "structure": {"cell_A": [[3.841, 7.682, 0.0], [-7.682, 3.841, 0.0], [0.0, 0.0, 57.6]], "symbols": "Sr N Zn N Sr Sr N Zn N Sr Sr N Zn N Sr Sr N Zn N Sr Sr N Zn N Sr Sr N Zn N Sr Sr N Zn N Sr Sr N Zn N Sr Sr N Zn N Sr Sr N Zn N Sr Sr N Zn N Sr Sr N Zn N Sr Sr N Zn N Sr Sr N Zn N Sr Sr N Zn N Sr Sr N Zn N Sr Sr N Zn N Sr Sr N Zn N Sr Sr N Zn N Sr Sr N Zn N Sr Rb F Rb F Mn F F Mn F F Rb F Rb F Mn F F Mn F F Rb F Rb F Mn F F Mn F F Rb F Rb F Mn F F Mn F F Rb F Rb F Mn F F Mn F F Rb F Rb F Mn F F Mn F F Rb F Rb F Mn F F Mn F F Rb F Rb F Mn F F Mn F F Rb F Rb F Mn F F Mn F F Rb F Rb F Mn F F Mn F F", "substrate_atoms": 100, "positions_from_the_learned_potential_A": [[0.01, 7.68, 6.78], [-1.92, 5.76, 7.07], [-1.92, 5.76, 8.89], [-1.92, 5.76, 10.71], [-0.0, 7.68, 10.89], [-1.92, 5.76, 13.24], [-0.0, 7.68, 13.43], [-0.0, 7.68, 15.26], [-0.0, 7.68, 17.09], [-1.92, 5.76, 17.28], [-0.0, 7.68, 19.63], [-1.92, 5.76, 19.83], [-1.92, 5.76, 21.65], [-1.92, 5.76, 23.48], [-0.0, 7.68, 23.67], [-1.93, 5.77, 26.04], [-0.0, 7.68, 26.21], [-3.84, 3.8, 28.06], [-3.95, 3.92, 29.85], [-2.06, 5.88, 30.29], [-3.84, 3.84, 6.78], [-1.92, 9.6, 7.07], [-1.92, 9.6, 8.89], [-1.92, 9.6, 10.71], [-3.85, 3.84, 10.89], [-1.92, 9.6, 13.24], [-3.84, 3.84, 13.43], [-3.84, 3.84, 15.26], [-3.84, 3.84, 17.09], [-1.92, 9.6, 17.28], [-3.84, 3.84, 19.63], [-1.92, 9.6, 19.83], [-1.92, 9.6, 21.65], [-1.92, 9.6, 23.48], [-3.84, 3.84, 23.67], [-1.93, 9.6, 26.04], [-3.83, 3.83, 26.25], [-3.84, 7.68, 28.0], [-3.85, 7.66, 29.79], [-2.16, 9.71, 30.43], [-3.84, 7.68, 6.78], [-5.76, 5.76, 7.07], [-5.76, 5.76, 8.89], [-5.76, 5.76, 10.71], [-3.85, 7.68, 10.89], [-5.76, 5.76, 13.24], [-3.84, 7.68, 13.43], [-3.84, 7.68, 15.26], [-3.84, 7.68, 17.09], [-5.76, 5.76, 17.28], [-3.84, 7.68, 19.63], [-5.76, 5.76, 19.83], [-5.76, 5.76, 21.65], [-5.76, 5.76, 23.48], [-3.84, 7.68, 23.67], [-5.76, 5.76, 26.04], [-3.84, 7.68, 26.17], [-3.83, 11.52, 27.9], [-3.85, 11.49, 29.67], [-5.78, 5.79, 30.36], [-7.68, 3.84, 6.78], [1.92, 5.76, 7.07], [1.92, 5.76, 8.89], [1.92, 5.76, 10.71], [3.84, 7.68, 10.89], [1.92, 5.76, 13.24], [3.84, 7.68, 13.43], [3.84, 7.68, 15.26], [3.84, 7.68, 17.09], [1.92, 5.76, 17.28], [3.84, 7.68, 19.63], [1.92, 5.76, 19.83], [1.92, 5.76, 21.65], [1.92, 5.76, 23.48], [3.84, 7.68, 23.67], [1.93, 5.76, 26.03], [-7.68, 3.85, 26.09], [-0.02, 3.85, 27.99], [-0.03, 3.85, 29.77], [2.09, 5.69, 30.29], [0.01, 3.84, 6.78], [-1.92, 1.92, 7.07], [-1.92, 1.92, 8.89], [-1.92, 1.92, 10.71], [-0.0, 3.84, 10.89], [-1.92, 1.92, 13.24], [-0.0, 3.84, 13.43], [-0.0, 3.84, 15.26], [-0.0, 3.84, 17.09], [-1.92, 1.92, 17.28], [-0.0, 3.84, 19.63], [-1.92, 1.92, 19.83], [-1.92, 1.92, 21.65], [-1.92, 1.92, 23.48], [-0.0, 3.84, 23.67], [-1.91, 1.92, 26.03], [-0.0, 3.85, 26.19], [-0.0, 7.71, 28.02], [0.02, 7.75, 29.8], [-1.66, 1.68, 30.42], [-2.57, 5.14, 50.73], [-1.62, 2.26, 50.82], [-0.65, 8.99, 50.73], [-5.45, 4.18, 50.82], [-1.61, 2.26, 48.89], [1.27, 8.02, 48.86], [0.31, 1.3, 48.86], [-5.45, 4.18, 48.89], [-0.65, 4.18, 48.86], [-3.53, 3.22, 48.86], [-0.65, 8.98, 46.87], [-5.45, 4.18, 46.91], [-2.57, 5.14, 46.87], [-1.61, 2.26, 46.91], [-5.45, 4.18, 44.93], [-0.65, 4.18, 44.93], [-3.53, 3.22, 44.93], [-1.61, 2.26, 44.93], [1.27, 8.02, 44.93], [0.31, 1.3, 44.93], [-2.57, 5.14, 42.87], [-1.61, 2.26, 42.87], [-0.65, 8.98, 42.87], [-5.45, 4.18, 42.87], [-1.61, 2.26, 40.8], [1.27, 8.02, 40.8], [0.31, 1.3, 40.8], [-5.45, 4.18, 40.8], [-0.65, 4.18, 40.8], [-3.53, 3.22, 40.8], [-0.65, 8.98, 38.74], [-5.45, 4.18, 38.74], [-2.57, 5.14, 38.74], [-1.61, 2.26, 38.74], [-5.48, 4.16, 36.81], [-0.62, 4.2, 36.86], [-3.68, 3.26, 36.66], [-1.61, 2.24, 36.81], [1.3, 8.02, 36.84], [0.4, 1.2, 36.64], [-2.36, 5.14, 34.81], [-1.61, 2.34, 34.95], [-0.52, 8.9, 34.8], [-5.04, 2.85, 32.68], [-0.06, 3.86, 31.66], [1.3, 8.5, 32.6], [0.17, 1.95, 32.17], [-3.76, 3.76, 31.69], [-0.03, 5.75, 32.22], [-1.94, 3.79, 32.35], [3.19, 7.06, 50.73], [-3.54, 8.02, 50.82], [1.27, 3.22, 50.73], [0.31, 6.1, 50.82], [-3.53, 8.02, 48.89], [-4.49, 6.1, 48.86], [-1.61, 7.06, 48.86], [0.31, 6.1, 48.89], [-2.57, 9.95, 48.86], [2.23, 5.14, 48.86], [1.27, 3.22, 46.87], [0.31, 6.1, 46.91], [3.19, 7.06, 46.87], [-3.53, 8.02, 46.91], [0.31, 6.1, 44.93], [-2.57, 9.94, 44.93], [2.23, 5.14, 44.93], [-3.53, 8.02, 44.93], [-4.49, 6.1, 44.93], [-1.61, 7.06, 44.93], [3.19, 7.06, 42.87], [-3.53, 8.02, 42.87], [1.27, 3.22, 42.87], [0.31, 6.1, 42.87], [-3.53, 8.02, 40.8], [-4.49, 6.1, 40.8], [-1.61, 7.06, 40.8], [0.31, 6.1, 40.8], [-2.57, 9.94, 40.8], [2.23, 5.14, 40.8], [1.27, 3.22, 38.74], [0.31, 6.1, 38.74], [3.19, 7.06, 38.74], [-3.53, 8.02, 38.74], [0.42, 6.07, 36.82], [-2.57, 10.04, 36.49], [2.35, 5.09, 36.73], [-3.54, 8.08, 36.68], [-4.6, 5.95, 36.52], [-1.81, 7.17, 36.69], [3.0, 7.24, 34.52], [-3.71, 7.89, 34.56], [1.09, 3.24, 34.82], [0.33, 6.12, 34.95], [-3.84, 7.78, 32.6], [-3.91, 5.75, 32.29], [-1.89, 7.72, 32.28], [-0.02, 7.62, 31.64], [-3.97, 9.68, 32.15], [1.91, 3.91, 32.2]], "relaxed_positions_A": [[0.01, 7.68, 6.78], [-1.92, 5.76, 7.07], [-1.92, 5.76, 8.89], [-1.92, 5.76, 10.71], [-0.0, 7.68, 10.89], [-1.92, 5.76, 13.24], [0.0, 7.68, 13.43], [0.0, 7.68, 15.26], [0.0, 7.68, 17.09], [-1.92, 5.76, 17.28], [0.0, 7.68, 19.63], [-1.92, 5.76, 19.83], [-1.92, 5.76, 21.65], [-1.92, 5.76, 23.48], [0.0, 7.68, 23.67], [-1.93, 5.75, 26.03], [-0.0, 7.67, 26.23], [-3.86, 3.79, 28.09], [-3.88, 3.79, 29.92], [-1.96, 5.75, 30.21], [-3.84, 3.84, 6.78], [-1.92, 9.6, 7.07], [-1.92, 9.6, 8.89], [-1.92, 9.6, 10.71], [-3.85, 3.84, 10.89], [-1.92, 9.6, 13.24], [-3.84, 3.84, 13.43], [-3.84, 3.84, 15.26], [-3.84, 3.84, 17.09], [-1.92, 9.6, 17.28], [-3.84, 3.84, 19.63], [-1.92, 9.6, 19.83], [-1.92, 9.6, 21.65], [-1.92, 9.6, 23.48], [-3.84, 3.84, 23.67], [-1.93, 9.6, 26.02], [-3.84, 3.83, 26.28], [-3.86, 7.6, 28.13], [-3.85, 7.56, 29.97], [-2.2, 9.71, 30.19], [-3.84, 7.68, 6.78], [-5.76, 5.76, 7.07], [-5.76, 5.76, 8.89], [-5.76, 5.76, 10.71], [-3.85, 7.68, 10.89], [-5.76, 5.76, 13.24], [-3.84, 7.68, 13.43], [-3.84, 7.68, 15.26], [-3.84, 7.68, 17.09], [-5.76, 5.76, 17.28], [-3.84, 7.68, 19.63], [-5.76, 5.76, 19.83], [-5.76, 5.76, 21.65], [-5.76, 5.76, 23.48], [-3.84, 7.68, 23.67], [-5.77, 5.75, 26.03], [-3.84, 7.67, 26.31], [-3.85, 11.52, 27.84], [-3.88, 11.48, 29.61], [-5.83, 5.66, 30.4], [-7.68, 3.84, 6.78], [1.92, 5.76, 7.07], [1.92, 5.76, 8.89], [1.92, 5.76, 10.71], [3.84, 7.68, 10.89], [1.92, 5.76, 13.24], [3.84, 7.68, 13.43], [3.84, 7.68, 15.26], [3.84, 7.68, 17.09], [1.92, 5.76, 17.28], [3.84, 7.68, 19.63], [1.92, 5.76, 19.83], [1.92, 5.76, 21.65], [1.92, 5.76, 23.48], [3.84, 7.68, 23.67], [1.92, 5.76, 26.02], [-7.68, 3.84, 26.05], [-0.0, 3.84, 28.02], [-0.04, 3.84, 29.83], [1.99, 5.74, 30.24], [0.01, 3.84, 6.78], [-1.92, 1.92, 7.07], [-1.92, 1.92, 8.89], [-1.92, 1.92, 10.71], [-0.0, 3.84, 10.89], [-1.92, 1.92, 13.24], [0.0, 3.84, 13.43], [0.0, 3.84, 15.26], [0.0, 3.84, 17.09], [-1.92, 1.92, 17.28], [0.0, 3.84, 19.63], [-1.92, 1.92, 19.83], [-1.92, 1.92, 21.65], [-1.92, 1.92, 23.48], [0.0, 3.84, 23.67], [-1.92, 1.92, 26.0], [-0.0, 3.84, 26.21], [-0.03, 7.71, 28.04], [-0.04, 7.72, 29.85], [-1.72, 1.74, 30.15], [-2.5, 5.47, 50.86], [-1.54, 2.59, 50.96], [-0.57, 9.32, 50.87], [-5.38, 4.51, 50.96], [-1.54, 2.59, 49.03], [1.35, 8.35, 49.0], [0.38, 1.63, 49.0], [-5.38, 4.51, 49.03], [-0.57, 4.51, 49.0], [-3.46, 3.55, 49.0], [-0.58, 9.31, 47.01], [-5.38, 4.51, 47.04], [-2.5, 5.47, 47.01], [-1.53, 2.59, 47.04], [-5.37, 4.51, 45.07], [-0.57, 4.51, 45.07], [-3.45, 3.55, 45.07], [-1.53, 2.59, 45.07], [1.35, 8.35, 45.07], [0.39, 1.63, 45.07], [-2.49, 5.47, 43.0], [-1.53, 2.59, 43.0], [-0.57, 9.31, 43.0], [-5.37, 4.51, 43.0], [-1.53, 2.59, 40.94], [1.35, 8.35, 40.94], [0.39, 1.63, 40.94], [-5.37, 4.51, 40.94], [-0.57, 4.51, 40.94], [-3.45, 3.55, 40.94], [-0.57, 9.31, 38.87], [-5.37, 4.51, 38.87], [-2.49, 5.47, 38.87], [-1.53, 2.59, 38.87], [-5.39, 4.49, 36.86], [-0.56, 4.53, 36.92], [-3.55, 3.58, 36.72], [-1.52, 2.59, 36.79], [1.36, 8.39, 36.9], [0.46, 1.58, 36.72], [-2.3, 5.54, 34.77], [-1.46, 2.71, 34.82], [-0.53, 9.16, 34.88], [-5.19, 2.29, 32.44], [-0.08, 3.83, 31.81], [1.15, 9.22, 32.41], [0.02, 1.8, 32.07], [-3.75, 3.56, 31.86], [0.44, 5.89, 32.14], [-1.93, 4.35, 32.34], [3.27, 7.39, 50.86], [-3.46, 8.35, 50.96], [1.35, 3.55, 50.87], [0.38, 6.43, 50.96], [-3.46, 8.35, 49.03], [-4.42, 6.43, 49.0], [-1.54, 7.39, 49.0], [0.38, 6.43, 49.03], [-2.5, 10.28, 49.0], [2.3, 5.47, 49.0], [1.34, 3.55, 47.01], [0.38, 6.43, 47.04], [3.26, 7.39, 47.01], [-3.45, 8.35, 47.04], [0.39, 6.43, 45.07], [-2.49, 10.27, 45.07], [2.31, 5.47, 45.07], [-3.45, 8.35, 45.07], [-4.41, 6.43, 45.07], [-1.53, 7.39, 45.07], [3.27, 7.39, 43.0], [-3.45, 8.35, 43.0], [1.35, 3.55, 43.0], [0.39, 6.43, 43.0], [-3.45, 8.35, 40.94], [-4.41, 6.43, 40.94], [-1.53, 7.39, 40.94], [0.39, 6.43, 40.94], [-2.49, 10.27, 40.94], [2.31, 5.47, 40.94], [1.35, 3.55, 38.87], [0.39, 6.43, 38.87], [3.27, 7.39, 38.87], [-3.45, 8.35, 38.87], [0.43, 6.46, 36.83], [-2.47, 10.32, 36.66], [2.33, 5.44, 36.89], [-3.47, 8.35, 36.71], [-4.47, 6.34, 36.74], [-1.57, 7.43, 36.87], [3.06, 7.6, 34.14], [-3.57, 8.15, 34.67], [1.29, 3.68, 34.9], [0.42, 6.53, 34.84], [-3.82, 7.67, 32.08], [-4.36, 5.44, 32.51], [-1.92, 7.15, 32.45], [-0.12, 7.82, 31.79], [-4.05, 9.7, 32.03], [1.87, 3.74, 32.27]], "largest_force_eV_per_A": 0.045}, "notes_on_the_results": {"warnings": ["The slab of RbMnF₃ carries a field, by which its levels are put 0.16 eV lower at the interface than in its middle. The values are less sure for that.", "The joined cell has rearranged, moving an atom of F in RbMnF₃ by 3.2 Å, and another search could end elsewhere.", "The crystals have begun to react or mix, and the values include that. These atoms have lost at least half of their shortest bonds to their own crystal, and are bonded to the other: 2 F of RbMnF₃ (from Mn to Sr)."]}, "run_times": ["structure search with the learned potential PET-MAD and D3 (200 atoms): 1,310 s on 16 vCPUs (AMD EPYC).", "r²SCAN+rVV10 potentials and edges of a bulk crystal in our DFT code, 2 runs (5 to 10 atoms): 4 to 14 s each on 16 vCPUs (AMD EPYC, Intel Xeon).", "HSE06 band edges of a bulk crystal in our DFT code, 2 runs (5 to 10 atoms): 6 to 15 s each on 16 vCPUs (AMD EPYC).", "r²SCAN+rVV10 relaxation of a slab in our DFT code (200 atoms): 6,106 s on 16 vCPUs (Intel Xeon).", "r²SCAN+rVV10 relaxation of a slab in our DFT code, 6 runs (100 to 200 atoms): 52 to 3,706 s each on 16 vCPUs (AMD EPYC, Intel Xeon).", "r²SCAN+rVV10 single point of a slab in our DFT code, 5 runs (100 to 200 atoms): 27 to 810 s each on 16 vCPUs (AMD EPYC, Intel Xeon)."]}